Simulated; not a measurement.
{"material": "amorphous Ge₃₉Se₆₁", "family": "chalcogenide glasses", "design": {"Ge": 39, "As": 0, "Sb": 0, "Si": 0, "Ga": 0, "chalcogens": {"Se": 100}}, "nominal_atomic_percent": {"Ge": 39, "Se": 61.0}, "method": "One small cell of this glass, which a learned potential quenched from the melt. r²SCAN-D3 in the DFT code relaxed the atoms without spin, in a cell whose volume the potential had set, and HSE06 was run on the result. A gap lies between a cell's highest filled and lowest empty levels at Γ. The gap without tail states leaves about four orbitals per hundred atoms out of each band. The formation energy is from the elements' crystals, with no correction. The quench is many orders of magnitude faster than any real melt's, and the glass has no hydrogen or pores, so a deposited film may be denser or lighter. This composition may crystallise or unmix when it is really melted. In tests r²SCAN-D3 lowered the potential's resting cells by 20 to 75 meV/atom, so the potential's structures are approximate.", "check_against_measurements": "None of these values has been checked against measurements.", "atoms_in_the_cell": {"Ge": 31, "Se": 48}, "shows_crystalline_order": false, "formation_energy_ev_per_atom": -0.176, "r2scan_gap_ev": 0.959, "r2scan_gap_without_tail_states_ev": 1.617, "hse06_gap_ev": 1.34, "hse06_gap_without_tail_states_ev": 2.125, "relaxation": {"converged": true, "steps": 15, "energy_change_ev": -1.501, "largest_force_left_ev_per_angstrom": 0.026}, "structure_from_the_learned_potential": {"cubic_cell_side_angstrom": 13.215, "positions_angstrom": {"Ge": [[11.571, 11.901, 10.905], [8.468, 6.904, 2.344], [2.883, 8.421, 5.2], [4.949, 7.233, 7.988], [9.548, 1.194, 6.578], [12.525, 12.118, 6.44], [1.779, 5.517, 3.752], [0.972, 9.589, 12.081], [1.421, 7.619, 1.475], [11.322, 9.613, 1.2], [3.848, 7.118, 11.387], [7.595, 2.772, 6.992], [0.032, 1.937, 11.864], [1.884, 13.03, 4.404], [7.936, 3.817, 1.707], [4.821, 12.216, 9.429], [1.999, 2.233, 1.571], [7.49, 10.411, 1.542], [10.602, 12.244, 1.211], [11.267, 9.794, 6.601], [10.428, 4.978, 7.877], [4.412, 10.118, 0.677], [3.377, 0.987, 11.417], [9.794, 1.703, 12.662], [13.06, 6.68, 7.094], [6.162, 4.975, 9.601], [10.952, 8.425, 4.404], [5.926, 3.802, 4.368], [12.537, 2.26, 5.0], [8.106, 11.336, 7.949], [5.194, 12.926, 5.986]], "Se": [[0.728, 0.425, 2.417], [11.159, 2.579, 10.922], [3.149, 11.841, 11.095], [11.383, 2.667, 7.248], [11.034, 0.124, 4.809], [9.377, 12.527, 12.207], [11.327, 6.087, 5.59], [0.894, 9.932, 1.43], [7.792, 4.751, 5.724], [4.179, 12.861, 3.827], [3.986, 1.57, 0.442], [9.39, 9.33, 8.013], [6.583, 10.664, 9.643], [6.243, 11.704, 0.039], [4.555, 4.88, 7.871], [7.906, 3.362, 9.346], [5.281, 2.046, 6.56], [6.416, 5.663, 2.044], [13.19, 12.857, 12.55], [5.725, 9.444, 2.737], [0.535, 3.571, 0.304], [9.946, 5.04, 2.149], [12.641, 5.358, 8.971], [1.543, 6.993, 12.349], [1.993, 6.065, 6.114], [9.486, 13.126, 8.629], [7.272, 2.102, 3.186], [4.77, 4.87, 11.536], [5.249, 8.157, 5.858], [3.684, 11.776, 7.394], [2.738, 3.363, 3.567], [5.472, 8.306, 12.529], [7.31, 11.841, 5.749], [5.362, 1.207, 10.105], [10.719, 1.509, 1.58], [8.762, 8.558, 0.551], [1.17, 1.112, 6.285], [7.757, 2.946, 12.705], [3.356, 7.155, 2.861], [13.153, 8.912, 7.839], [1.708, 2.19, 10.208], [8.823, 11.831, 2.829], [8.537, 8.1, 4.386], [13.066, 6.229, 2.582], [0.727, 11.005, 4.775], [3.211, 8.163, 9.305], [7.016, 7.142, 9.18], [11.667, 9.491, 11.895]]}}, "structure_relaxed_by_dft": {"cubic_cell_side_angstrom": 13.215, "positions_angstrom": {"Ge": [[11.693, 11.854, 10.824], [8.464, 6.976, 2.319], [2.456, 8.325, 5.249], [4.77, 7.227, 8.039], [9.563, 1.311, 6.74], [12.37, 12.164, 6.762], [2.035, 5.397, 3.637], [0.955, 9.467, 12.01], [1.496, 7.466, 1.405], [11.329, 9.525, 1.117], [3.779, 7.084, 11.509], [7.61, 2.881, 6.917], [0.108, 1.703, 11.78], [1.881, 0.143, 4.64], [8.087, 3.798, 1.701], [4.943, 12.154, 9.515], [1.923, 2.164, 1.524], [7.402, 10.45, 1.536], [10.517, 12.069, 1.193], [11.277, 9.852, 6.224], [10.41, 5.159, 7.934], [4.29, 10.689, 0.804], [3.379, 0.793, 11.378], [9.876, 1.555, 12.652], [13.086, 6.588, 7.064], [6.059, 4.946, 9.531], [10.926, 8.216, 4.254], [6.066, 4.155, 4.307], [12.404, 2.45, 5.016], [8.142, 11.28, 7.873], [5.241, 12.994, 6.008]], "Se": [[0.71, 0.442, 2.603], [11.237, 2.368, 10.868], [3.207, 11.632, 11.045], [11.317, 2.807, 7.393], [10.906, 0.247, 5.029], [9.486, 12.428, 12.137], [11.343, 6.011, 5.607], [0.984, 9.746, 1.36], [7.917, 4.936, 5.85], [4.118, 12.944, 3.917], [3.874, 1.365, 0.407], [9.482, 9.35, 7.822], [6.695, 10.581, 9.608], [6.372, 11.72, 13.106], [4.414, 4.874, 7.827], [7.843, 3.341, 9.309], [5.366, 2.127, 6.504], [6.508, 5.615, 1.878], [0.115, 12.686, 12.557], [5.623, 9.701, 2.797], [0.431, 3.396, 0.215], [10.018, 5.173, 2.042], [12.755, 5.439, 9.024], [1.405, 6.779, 12.32], [2.017, 5.813, 6.022], [9.373, 13.148, 8.676], [7.354, 2.253, 3.275], [4.789, 4.868, 11.575], [4.798, 8.43, 6.044], [3.698, 12.068, 7.514], [3.132, 3.362, 3.208], [4.87, 8.273, 13.144], [7.275, 11.817, 5.707], [5.445, 1.137, 10.272], [10.858, 1.291, 1.534], [8.677, 8.582, 0.511], [1.249, 1.724, 6.254], [7.932, 2.918, 12.688], [3.444, 7.141, 2.754], [0.101, 8.898, 7.342], [1.768, 1.998, 10.134], [8.835, 11.738, 2.864], [8.478, 8.026, 4.414], [0.028, 5.997, 2.592], [0.865, 11.313, 5.148], [3.079, 8.117, 9.469], [6.83, 7.168, 9.218], [11.621, 9.466, 11.81]]}}, "run_times": ["a learned potential's quench at 0.5 K/ps in LAMMPS, 4 melts to a run, 4 runs (400 atoms): 5,039 to 5,072 s each on 4 vCPUs (AMD EPYC).", "a learned potential's quench of 6 small cells in LAMMPS (80 atoms): 164 s on 4 vCPUs (AMD EPYC).", "r²SCAN-D3 relaxation, 6 runs (79 to 80 atoms): 274 to 833 s each on 16 vCPUs (Intel Xeon).", "r²SCAN-D3 single point, 6 runs (79 to 80 atoms): 37 to 60 s each on 16 vCPUs (Intel Xeon).", "HSE06 single point, 6 runs (79 to 80 atoms): 274 to 639 s each on 16 vCPUs (Intel Xeon)."]}